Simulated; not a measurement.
{"material": "amorphous La₄₃Si₄₃Y₁₄ oxide", "family": "silicate, aluminate and oxynitride glasses", "design": {"Al": 0, "Mg": 0, "Sr": 0, "La": 43, "Y": 14, "Sc": 0, "Ta": 0, "Ti": 0, "nitrogen": 0}, "nominal_atomic_percent": {"La": 15.84, "Si": 15.84, "Y": 5.16, "O": 63.17}, "method": "One small cell of this glass, which a learned potential quenched from the melt. r²SCAN in the DFT code relaxed the atoms without spin, in a cell whose volume the potential had set, and HSE06 was run on the result. A gap lies between a cell's highest filled and lowest empty levels at Γ, so tail and defect states count. The formation energy is from the elements' crystals and O₂ and N₂ molecules, with no correction. The quench is many orders of magnitude faster than any real melt's, and the glass has no hydrogen or pores, so a deposited film may be denser or lighter. This composition may crystallise or unmix when it is really melted.", "check_against_measurements": "None of these values has been checked against measurements.", "atoms_in_the_cell": {"La": 12, "O": 50, "Si": 13, "Y": 4}, "shows_crystalline_order": false, "formation_energy_ev_per_atom": -3.405, "r2scan_gap_ev": 4.701, "hse06_gap_ev": 5.866, "relaxation": {"converged": true, "steps": 10, "energy_change_ev": -0.138, "largest_force_left_ev_per_angstrom": 0.03}, "structure_from_the_learned_potential": {"cubic_cell_side_angstrom": 10.463, "positions_angstrom": {"La": [[7.373, 6.213, 0.62], [2.481, 10.107, 1.987], [5.335, 4.989, 4.068], [4.973, 8.054, 5.872], [7.482, 2.484, 10.07], [8.383, 7.139, 7.238], [0.126, 1.409, 7.569], [0.723, 6.605, 2.287], [9.726, 0.668, 3.983], [5.733, 9.653, 9.815], [3.582, 1.22, 5.711], [1.641, 5.299, 6.343]], "O": [[2.474, 2.25, 0.031], [5.356, 3.608, 7.642], [2.093, 7.442, 9.198], [1.471, 7.597, 6.067], [7.615, 1.646, 3.599], [9.481, 5.321, 6.106], [9.753, 1.604, 9.759], [10.287, 6.461, 8.796], [7.869, 9.351, 3.483], [3.974, 6.055, 5.446], [8.662, 4.641, 9.659], [9.554, 8.216, 5.096], [3.129, 10.159, 10.162], [5.45, 6.426, 2.158], [7.718, 3.384, 6.615], [3.385, 4.104, 2.787], [1.322, 2.378, 3.006], [7.151, 7.148, 4.942], [0.172, 8.071, 0.472], [10.301, 9.107, 8.607], [5.693, 4.462, 10.077], [0.503, 3.963, 8.247], [0.104, 0.35, 1.671], [4.846, 1.592, 9.714], [1.087, 8.724, 3.573], [7.636, 8.205, 10.189], [2.683, 1.265, 7.961], [3.865, 5.68, 8.446], [5.415, 2.878, 5.144], [4.562, 7.268, 10.357], [8.728, 0.457, 6.324], [2.552, 3.234, 5.22], [7.182, 0.502, 0.89], [7.654, 0.409, 8.751], [8.069, 4.145, 4.137], [6.451, 6.071, 8.043], [0.939, 10.269, 5.633], [6.868, 9.075, 7.067], [4.6, 9.953, 4.615], [6.37, 3.56, 2.157], [4.297, 8.376, 8.067], [0.537, 4.812, 0.39], [1.168, 4.971, 3.917], [6.153, 1.181, 6.842], [2.905, 7.552, 1.957], [5.052, 9.016, 1.675], [4.216, 1.23, 2.327], [8.771, 6.937, 2.733], [8.875, 3.09, 1.752], [9.999, 2.732, 5.489]], "Si": [[8.289, 7.869, 3.991], [2.088, 3.634, 3.694], [0.539, 7.868, 9.369], [4.441, 7.519, 1.537], [0.74, 8.691, 5.168], [7.42, 0.127, 7.167], [3.25, 1.183, 9.5], [7.751, 3.086, 2.896], [10.264, 4.873, 9.392], [5.381, 4.974, 8.551], [6.216, 2.795, 6.521], [8.911, 3.916, 5.569], [3.66, 7.233, 8.98]], "Y": [[6.077, 0.14, 2.897], [4.366, 3.016, 1.132], [9.143, 9.944, 0.1], [0.427, 2.518, 0.954]]}}, "structure_relaxed_by_dft": {"cubic_cell_side_angstrom": 10.463, "positions_angstrom": {"La": [[7.472, 6.205, 0.683], [2.475, 10.132, 1.94], [5.31, 4.996, 4.054], [4.982, 8.048, 5.861], [7.465, 2.478, 10.064], [8.379, 7.138, 7.24], [0.146, 1.408, 7.576], [0.771, 6.616, 2.311], [9.746, 0.655, 3.959], [5.733, 9.622, 9.793], [3.586, 1.199, 5.73], [1.67, 5.29, 6.344]], "O": [[2.454, 2.17, 0.088], [5.37, 3.611, 7.633], [2.075, 7.429, 9.179], [1.47, 7.564, 6.017], [7.628, 1.641, 3.608], [9.473, 5.32, 6.099], [9.757, 1.616, 9.749], [10.242, 6.494, 8.82], [7.882, 9.349, 3.484], [3.963, 6.038, 5.422], [8.666, 4.614, 9.615], [9.533, 8.243, 5.153], [3.14, 10.129, 10.138], [5.484, 6.45, 2.137], [7.716, 3.381, 6.57], [3.347, 4.074, 2.793], [1.331, 2.317, 3.028], [7.14, 7.147, 4.921], [0.21, 8.107, 0.484], [10.307, 9.126, 8.62], [5.723, 4.507, 10.046], [0.553, 3.993, 8.29], [0.075, 0.388, 1.665], [4.838, 1.586, 9.728], [1.016, 8.783, 3.572], [7.648, 8.153, 10.177], [2.677, 1.261, 7.985], [3.866, 5.681, 8.43], [5.392, 2.865, 5.139], [4.535, 7.299, 10.343], [8.742, 0.462, 6.353], [2.54, 3.216, 5.238], [7.179, 0.494, 0.887], [7.657, 0.403, 8.779], [8.062, 4.159, 4.104], [6.427, 6.082, 7.938], [0.966, 10.257, 5.678], [6.864, 9.094, 7.091], [4.585, 9.974, 4.641], [6.352, 3.517, 2.144], [4.267, 8.369, 8.037], [0.487, 4.876, 0.423], [1.139, 4.925, 3.925], [6.16, 1.188, 6.861], [2.94, 7.556, 1.998], [5.065, 9.032, 1.664], [4.22, 1.222, 2.318], [8.823, 6.954, 2.769], [8.854, 3.084, 1.734], [10.01, 2.743, 5.467]], "Si": [[8.303, 7.879, 4.011], [2.063, 3.595, 3.717], [0.533, 7.882, 9.379], [4.461, 7.534, 1.524], [0.73, 8.697, 5.176], [7.434, 0.137, 7.192], [3.251, 1.165, 9.51], [7.736, 3.077, 2.891], [10.263, 4.898, 9.397], [5.395, 4.99, 8.522], [6.217, 2.795, 6.503], [8.913, 3.921, 5.536], [3.644, 7.231, 8.966]], "Y": [[6.092, 0.146, 2.894], [4.333, 2.993, 1.144], [9.155, 9.942, 0.119], [0.411, 2.542, 0.956]]}}, "run_times": ["a learned potential's quench at 7 K/ps in LAMMPS, 4 melts to a run, 4 runs (399 to 402 atoms): 3,776 to 4,714 s each on 4 vCPUs (AMD EPYC).", "a learned potential's quench of 6 small cells in LAMMPS (79 atoms): 317 s on 4 vCPUs (AMD EPYC).", "r²SCAN relaxation, 6 runs (76 to 79 atoms): 35 to 149 s each on 16 vCPUs (AMD EPYC, Intel Xeon).", "r²SCAN single point, 6 runs (76 to 79 atoms): 7 to 12 s each on 16 vCPUs (AMD EPYC, Intel Xeon).", "HSE06 single point, 6 runs (76 to 79 atoms): 18 to 42 s each on 16 vCPUs (AMD EPYC, Intel Xeon)."]}